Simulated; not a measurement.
{"series": "Pairs of Sc on a site of Zr with a defect on a site of O in monoclinic ZrO2, at the charge 0", "what_changes": "the partner", "about": "These values are gathered from the members' own records, and the series may have further members that aren't given here. A pair of members is compared in the methods that have both. The methods disagree on it if two put it in opposite orders, each by more than any stated margin, and it's otherwise too close to tell if one is within that margin. Signs are counted likewise. A percentage is null where the mean size is within the margin. Agreement between methods doesn't show that they're right.", "quantities": [{"quantity": "the relaxation volume, in Å³", "methods_and_checks": ["Plane-wave PAW DFT, from supercells' stresses, with each method on its own lattice. Against measurements, and as a share of their mean size, HSE06 missed the volumes of 12 dopants in Si, Ge, GaAs and diamond by 20% on average, the pressure shifts of 16 levels in Si, Ge, GaAs and InP by 19%, and the traceless dipoles of 6 defects in Si and diamond by 26%, with every clear sign right. Most of those levels' shifts are largely the band's own. No other host was checked, and so no oxide or nitride."], "members": [{"member": "Cl on a site of O", "HSE06": 6.0, "DD-r²SCAN": 3.5, "r²SCAN": 3.7}, {"member": "F on a site of O", "HSE06": -0.3, "DD-r²SCAN": -0.2, "r²SCAN": -0.3, "HSEsol": -0.1}, {"member": "a vacancy of O", "HSE06": -1.8, "DD-r²SCAN": -1.2, "r²SCAN": -1.3}], "agreement": {"margin": 0.7, "all methods": {"on_each_member's_sign": {"agree": 2, "disagree": 0, "too_close_to_tell": 1}, "on_each_pair's_order": {"agree": 3, "disagree": 0}}, "DD-r²SCAN against HSE06": {"on_each_member's_sign": {"agree": 2, "disagree": 0, "too_close_to_tell": 1}, "on_each_pair's_order": {"agree": 3, "disagree": 0}, "mean_difference": -0.6, "mean_absolute_difference_as_percent_of_the_mean_size": 39.5, "mean_absolute_difference_in_changes_between_members_as_percent_of_their_mean_size": 39.7}, "r²SCAN against HSE06": {"on_each_member's_sign": {"agree": 2, "disagree": 0, "too_close_to_tell": 1}, "on_each_pair's_order": {"agree": 3, "disagree": 0}, "mean_difference": -0.6, "mean_absolute_difference_as_percent_of_the_mean_size": 34.6, "mean_absolute_difference_in_changes_between_members_as_percent_of_their_mean_size": 35.9}}}]}